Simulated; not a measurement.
{"subject": "Diffusion of W's own atoms along the Σ11 (113)[1-10] symmetric tilt boundary of W (bcc)", "series": ["Solutes and the host's own atoms diffusing along the Σ11 (113)[1-10] symmetric tilt boundary of W (bcc), in which the moving element changes", "Diffusion of the host's own atoms along grain boundaries of W (bcc), in which the boundary changes", "Diffusion of the host's own atoms along the Σ11 (113)[1-10] symmetric tilt boundary of metals, in which the host changes"], "method": "Plane-wave PAW r²SCAN, at a cutoff of 330 eV, with no spin–orbit coupling, zero-point energy, tunnelling or entropy. The periodic cell has 168 sites and one defect, 10.0 Å from its images. Its size is fixed, as are the atoms at its second boundary, 13.7 Å away. The perfect crystal's cell has 128 sites, and meshes that are about as dense. A learned potential proposed the defect's forms and the hops between them, some of several atoms at once, within about 4.5 Å of the boundary. An optimiser of ours then relaxed on r²SCAN's forces the forms that might be lowest, and the forms and saddles of the lowest routes, aiming at 0.03 eV/Å, on 4 k-points and with a Gaussian smearing of 0.25 eV. Those runs had no spin. Hops in which atoms pass from site to site in a ring round the cell were left out. Each relaxed hop was traced from end to end, in steps that move no atom by more than about 1 Å, so a short one may have no points but its ends and its top. No frequencies were calculated. Each energy is a single point on 21 k-points, with a search for lower electronic states, extrapolated from a smearing of 0.15 eV. There the program solves a few k-points and interpolates to the rest, and the search's trials take a coarser mesh. The other methods are such single points on r²SCAN's deciding structures, on 21 k-points, scaled to their own volume of W: PBEsol (330 eV, lengths × 0.9952) and RPBE (330 eV, lengths × 1.0091). Lengths, charges and moments are r²SCAN's. A route is a chain of hops that carries the defect on without end, at least partly along the named direction, and its migration barrier is its highest point over that defect's lowest form. An activation energy adds the cost of forming that defect, with the host's atoms taken from or given to the perfect crystal.", "known_errors": "In random cases without a gap, a second search, twice as hard and on another potential, changed the easiest direction's value by 0.03 eV on average (2% of the mean value), and by over 0.1 eV in 4 of 32, and the other direction's by 0.02 eV on average (1% of the mean value), and by over 0.1 eV in 3 of 32. In tests, mostly of metals' grain boundaries, a new search in a cell of about twice the area changed the easiest direction's value by 0.15 eV on average (8% of the mean value), and by over 0.1 eV in 7 of 12, and the other direction's by 0.13 eV on average (6% of the mean value), and by over 0.1 eV in 3 of 11. One ordered boundary or interface at 0 K isn't a real one, which is more disordered and has many routes.", "lab_check": "This sort missed its lab check, of activation energies in metals. Differences between guests in one metal were off by 0.41 eV, or 148% of their measured size. Differences between metals' self-diffusion were off by 0.50 eV, or 54% of their measured size. Most guests' measurements are of the triple product, which includes segregation, and were compared with the route's top over the guest in the perfect crystal. The median of three of our higher-energy boundaries stood for a polycrystal. Each was taken in its easiest direction, though a real polycrystal needs the harder ones too.", "clean_boundary": {"method": "r²SCAN", "crystal": "bcc", "sigma": 11, "disorientation_deg": 50.48, "energy_J_m2": 2.599, "excess_volume_A": 0.32, "work_of_separation_J_m2": 5.39, "roomiest_hole_radius_A": 2.25, "roomiest_hole_radius_in_the_bulk_A": 1.77, "repeat_in_coincidence_cells": 1, "found_by": "A search of 2,566 trials on interatomic potentials, ranked by the learned PET-MAD, varied the grains' slide, the boundary's number of atoms and its repeat, at the crystal's composition. r²SCAN relaxed the lowest candidates, and this is the lowest of those that ended soundly, or the simplest that ties with it."}, "in_the_perfect_crystal": [{"defect": "the W vacancy", "searched": {"PET-MAD": {"starts": 5, "forms": 1, "paths": 2}, "r²SCAN": {"forms": 1, "paths": 1}}, "forms": [{"form": "A", "emptiest_W_site_before_it_was_emptied": {"neighbours_A": {"W": [2.74, 2.74, 2.74, 2.74, 2.74, 2.74, 2.74, 2.74, 3.17, 3.17, 3.17, 3.17, 3.17, 3.17]}, "next_atom_beyond_those_A": 4.48, "Voronoi_volume_A3": 15.9}, "nearest_atom_to_that_site_now_A": 2.72, "over_the_lowest_form_eV": {"r²SCAN": 0.0}}], "formation_energy_eV": {"r²SCAN": 3.56, "PBEsol": 3.39, "RPBE": 3.18}, "main_hops": [{"hop": 1, "between_forms": ["A", "A"], "atoms_that_move_A": [["W", 2.7]], "W_at_the_top": {"neighbours_A": {"W": [2.67, 2.67, 2.67, 2.68, 2.68, 2.68]}, "next_atom_beyond_those_A": 3.37, "Voronoi_volume_A3": 19.6, "Bader_charge_e": 0.11}, "top_over_its_two_ends_eV": {"r²SCAN": [1.92, 1.92]}, "top_over_the_lowest_form_eV": {"r²SCAN": 1.92}}], "lowest_route_in_any_direction": {"hops_in_a_repeat": 1, "repeat_A": 2.74, "highest_hop": 1, "migration_barrier_eV": {"r²SCAN": 1.92, "PBEsol": 1.76, "RPBE": 1.69}}}, {"defect": "the W interstitial", "searched": {"PET-MAD": {"starts": 35, "forms": 3, "paths": 283}, "r²SCAN": {"forms": 3, "paths": 4, "further_tops_looked_at": 34}}, "forms": [{"form": "A", "W_atom_farthest_off_a_site": {"neighbours_A": {"W": [2.24, 2.29, 2.51, 2.64, 2.64, 2.77, 2.77]}, "next_atom_beyond_those_A": 3.02, "Voronoi_volume_A3": 14.1, "from_the_nearest_W_site_A": 1.12, "Bader_charge_e": -0.31}, "host_atoms_well_off_their_sites": 2, "over_the_lowest_form_eV": {"r²SCAN": 0.0}}, {"form": "B", "W_atom_farthest_off_a_site": {"neighbours_A": {"W": [2.23, 2.29, 2.51, 2.63, 2.64, 2.77, 2.78]}, "next_atom_beyond_those_A": 3.04, "Voronoi_volume_A3": 14.1, "from_the_nearest_W_site_A": 1.12, "Bader_charge_e": -0.31}, "host_atoms_well_off_their_sites": 2, "over_the_lowest_form_eV": {"r²SCAN": 0.0}}, {"form": "C", "W_atom_farthest_off_a_site": {"neighbours_A": {"W": [2.23, 2.29, 2.51, 2.63, 2.65, 2.76, 2.78]}, "next_atom_beyond_those_A": 3.02, "Voronoi_volume_A3": 14.1, "from_the_nearest_W_site_A": 1.12, "Bader_charge_e": -0.31}, "host_atoms_well_off_their_sites": 2, "over_the_lowest_form_eV": {"r²SCAN": 0.0}}], "formation_energy_eV": {"r²SCAN": 11.02, "PBEsol": 10.66, "RPBE": 10.24}, "main_hops": [{"hop": 1, "between_forms": ["C", "C"], "atoms_that_move_A": [["W", 1.17], ["W", 1.17], ["W", 0.89], ["W", 0.89]], "W_at_the_top": {"neighbours_A": {"W": [2.27, 2.27, 2.57, 2.57, 2.7, 2.7, 2.83, 2.84]}, "next_atom_beyond_those_A": 3.3, "Voronoi_volume_A3": 14.1, "Bader_charge_e": -0.35}, "top_over_its_two_ends_eV": {"r²SCAN": [0.07, 0.07]}, "top_over_the_lowest_form_eV": {"r²SCAN": 0.07}}], "lowest_route_in_any_direction": {"hops_in_a_repeat": 2, "repeat_A": 10.98, "highest_hop": 1, "migration_barrier_eV": {"r²SCAN": 0.07, "PBEsol": 0.03, "RPBE": 0.05}}}], "at_the_boundary": [{"defect": "the W vacancy", "searched": {"PET-MAD": {"starts": 50, "forms": 29, "paths": 166}, "r²SCAN": {"forms": 10, "paths": 7, "further_tops_looked_at": 18}}, "forms": [{"form": "A", "emptiest_W_site_before_it_was_emptied": {"height_A": 2.25, "neighbours_A": {"W": [2.53, 2.61, 2.7, 2.73, 2.73, 2.84, 3.05, 3.05, 3.13, 3.17, 3.17]}, "next_atom_beyond_those_A": 3.39, "Voronoi_volume_A3": 17.1}, "nearest_atom_to_that_site_now_A": 1.68, "host_atoms_well_off_their_sites": 2, "over_the_lowest_form_eV": {"r²SCAN": 0.0}}, {"form": "B", "emptiest_W_site_before_it_was_emptied": {"height_A": 0.09, "neighbours_A": {"W": [2.53, 2.55, 2.7, 2.7, 2.7, 2.7, 2.77, 2.98, 2.99, 3.0, 3.0]}, "next_atom_beyond_those_A": 4.18, "Voronoi_volume_A3": 15.4}, "nearest_atom_to_that_site_now_A": 2.05, "over_the_lowest_form_eV": {"r²SCAN": 0.02}}, {"form": "C", "emptiest_W_site_before_it_was_emptied": {"height_A": 0.09, "neighbours_A": {"W": [2.53, 2.55, 2.7, 2.7, 2.7, 2.7, 2.77, 2.98, 2.99, 3.0, 3.0]}, "next_atom_beyond_those_A": 4.18, "Voronoi_volume_A3": 15.4}, "nearest_atom_to_that_site_now_A": 2.04, "over_the_lowest_form_eV": {"r²SCAN": 0.02}}, {"form": "D", "emptiest_W_site_before_it_was_emptied": {"height_A": 0.09, "neighbours_A": {"W": [2.53, 2.55, 2.7, 2.7, 2.7, 2.7, 2.77, 2.98, 2.99, 3.0, 3.0]}, "next_atom_beyond_those_A": 4.18, "Voronoi_volume_A3": 15.4}, "nearest_atom_to_that_site_now_A": 2.12, "over_the_lowest_form_eV": {"r²SCAN": 0.08}}, {"form": "E", "emptiest_W_site_before_it_was_emptied": {"height_A": 2.25, "neighbours_A": {"W": [2.53, 2.61, 2.7, 2.73, 2.73, 2.84, 3.05, 3.05, 3.13, 3.17, 3.17]}, "next_atom_beyond_those_A": 3.39, "Voronoi_volume_A3": 17.1}, "nearest_atom_to_that_site_now_A": 1.47, "host_atoms_well_off_their_sites": 1, "over_the_lowest_form_eV": {"r²SCAN": 0.14}}, {"form": "F", "emptiest_W_site_before_it_was_emptied": {"height_A": 1.39, "neighbours_A": {"W": [2.61, 2.61, 2.68, 2.68, 2.7, 2.7, 2.76, 3.03, 3.17, 3.17, 3.17, 3.3, 3.3]}, "next_atom_beyond_those_A": 3.91, "Voronoi_volume_A3": 16.1}, "nearest_atom_to_that_site_now_A": 2.47, "over_the_lowest_form_eV": {"r²SCAN": 0.17}}, {"form": "G", "emptiest_W_site_before_it_was_emptied": {"height_A": 1.22, "neighbours_A": {"W": [2.61, 2.62, 2.68, 2.68, 2.7, 2.7, 2.73, 2.91, 3.04, 3.18, 3.18, 3.28, 3.28]}, "next_atom_beyond_those_A": 3.91, "Voronoi_volume_A3": 15.7}, "nearest_atom_to_that_site_now_A": 2.47, "over_the_lowest_form_eV": {"r²SCAN": 0.2}}, {"form": "H", "emptiest_W_site_before_it_was_emptied": {"height_A": 1.39, "neighbours_A": {"W": [2.61, 2.61, 2.68, 2.68, 2.7, 2.7, 2.76, 3.03, 3.17, 3.17, 3.17, 3.3, 3.3]}, "next_atom_beyond_those_A": 3.91, "Voronoi_volume_A3": 16.1}, "nearest_atom_to_that_site_now_A": 2.48, "over_the_lowest_form_eV": {"r²SCAN": 0.21}}, {"form": "I", "emptiest_W_site_before_it_was_emptied": {"height_A": 2.07, "neighbours_A": {"W": [2.55, 2.64, 2.69, 2.73, 2.73, 2.84, 2.99, 2.99, 3.09, 3.09, 3.15, 3.18, 3.18]}, "next_atom_beyond_those_A": 4.32, "Voronoi_volume_A3": 16.3}, "nearest_atom_to_that_site_now_A": 1.48, "host_atoms_well_off_their_sites": 1, "over_the_lowest_form_eV": {"r²SCAN": 0.23}}, {"form": "J", "emptiest_W_site_before_it_was_emptied": {"height_A": 2.25, "neighbours_A": {"W": [2.53, 2.61, 2.7, 2.73, 2.73, 2.84, 3.05, 3.05, 3.13, 3.17, 3.17]}, "next_atom_beyond_those_A": 3.39, "Voronoi_volume_A3": 17.1}, "nearest_atom_to_that_site_now_A": 1.8, "host_atoms_well_off_their_sites": 1, "over_the_lowest_form_eV": {"r²SCAN": 0.76}}], "formation_energy_eV": {"r²SCAN": 1.82, "PBEsol": 1.77, "RPBE": 1.7}, "main_hops": [{"hop": 1, "between_forms": ["A", "J"], "atoms_that_move_A": [["W", 1.21]], "W_at_the_top": {"height_A": 1.3, "neighbours_A": {"W": [2.58, 2.67, 2.67, 2.83, 2.86, 2.86, 2.94, 2.94, 2.95, 3.23]}, "next_atom_beyond_those_A": 3.32, "Voronoi_volume_A3": 17.5, "Bader_charge_e": 0.04}, "top_over_its_two_ends_eV": {"r²SCAN": [0.94, 0.17]}, "top_over_the_lowest_form_eV": {"r²SCAN": 0.94}}, {"hop": 2, "between_forms": ["A", "F"], "atoms_that_move_A": [["W", 1.62], ["W", 1.35]], "W_at_the_top": {"height_A": 1.87, "neighbours_A": {"W": [2.63, 2.73, 2.79, 2.79]}, "next_atom_beyond_those_A": 3.11, "Voronoi_volume_A3": 20.5, "Bader_charge_e": 0.12}, "top_over_its_two_ends_eV": {"r²SCAN": [1.28, 1.12]}, "top_over_the_lowest_form_eV": {"r²SCAN": 1.28}}, {"hop": 3, "between_forms": ["F", "G"], "atoms_that_move_A": [["W", 2.33]], "W_at_the_top": {"height_A": 0.13, "neighbours_A": {"W": [2.57, 2.57, 2.66, 2.77, 2.79, 2.83]}, "next_atom_beyond_those_A": 3.18, "Voronoi_volume_A3": 19.1, "Bader_charge_e": 0.08}, "top_over_its_two_ends_eV": {"r²SCAN": [1.47, 1.44]}, "top_over_the_lowest_form_eV": {"r²SCAN": 1.63}}, {"hop": 4, "between_forms": ["C", "G"], "atoms_that_move_A": [["W", 2.47]], "W_at_the_top": {"height_A": 0.62, "neighbours_A": {"W": [2.41, 2.51, 2.57, 2.68, 2.86, 3.01, 3.03]}, "next_atom_beyond_those_A": 3.26, "Voronoi_volume_A3": 18.0, "Bader_charge_e": -0.16}, "top_over_its_two_ends_eV": {"r²SCAN": [1.81, 1.63]}, "top_over_the_lowest_form_eV": {"r²SCAN": 1.83}}], "lowest_route_along_[1-10]": {"hops_in_a_repeat": 7, "repeat_A": {"[1-10]": 2.24, "[33-2]": 7.43}, "highest_hop": 4, "migration_barrier_eV": {"r²SCAN": 1.83, "PBEsol": 1.77, "RPBE": 1.71}}, "lowest_route_along_[33-2]": {"hops_in_a_repeat": 7, "repeat_A": {"[1-10]": 2.24, "[33-2]": 7.43}, "highest_hop": 4, "migration_barrier_eV": {"r²SCAN": 1.83, "PBEsol": 1.77, "RPBE": 1.71}}}, {"defect": "the W interstitial", "searched": {"PET-MAD": {"starts": 187, "forms": 20, "paths": 279}, "r²SCAN": {"forms": 8, "paths": 5, "further_tops_looked_at": 10}}, "forms": [{"form": "A", "W_atom_farthest_off_a_site": {"height_A": 0.62, "neighbours_A": {"W": [2.48, 2.54, 2.61, 2.72, 2.72, 2.83, 3.02, 3.02, 3.09, 3.1, 3.1]}, "next_atom_beyond_those_A": 3.98, "Voronoi_volume_A3": 16.2, "from_the_nearest_W_site_A": 1.44, "Bader_charge_e": -0.18}, "host_atoms_well_off_their_sites": 3, "over_the_lowest_form_eV": {"r²SCAN": 0.0}}, {"form": "B", "W_atom_farthest_off_a_site": {"height_A": 0.47, "neighbours_A": {"W": [2.47, 2.54, 2.61, 2.73, 2.73, 2.83, 3.01, 3.02, 3.09, 3.1, 3.11]}, "next_atom_beyond_those_A": 3.98, "Voronoi_volume_A3": 16.2, "from_the_nearest_W_site_A": 1.52, "Bader_charge_e": -0.18}, "host_atoms_well_off_their_sites": 4, "over_the_lowest_form_eV": {"r²SCAN": 0.05}}, {"form": "C", "W_atom_farthest_off_a_site": {"height_A": 0.08, "neighbours_A": {"W": [2.49, 2.58, 2.59, 2.62, 2.69, 2.69, 2.77]}, "next_atom_beyond_those_A": 3.15, "Voronoi_volume_A3": 16.4, "from_the_nearest_W_site_A": 1.31, "Bader_charge_e": -0.08}, "host_atoms_well_off_their_sites": 2, "over_the_lowest_form_eV": {"r²SCAN": 0.16}}, {"form": "D", "W_atom_farthest_off_a_site": {"height_A": 1.25, "neighbours_A": {"W": [2.34, 2.56, 2.62, 2.62, 2.62, 2.75, 2.94, 2.94]}, "next_atom_beyond_those_A": 3.2, "Voronoi_volume_A3": 15.6, "from_the_nearest_W_site_A": 1.5, "Bader_charge_e": -0.06}, "host_atoms_well_off_their_sites": 2, "over_the_lowest_form_eV": {"r²SCAN": 0.56}}, {"form": "E", "W_atom_farthest_off_a_site": {"height_A": 1.19, "neighbours_A": {"W": [2.34, 2.45, 2.66, 2.67, 2.7, 2.78, 2.95]}, "next_atom_beyond_those_A": 3.0, "Voronoi_volume_A3": 15.8, "from_the_nearest_W_site_A": 1.4, "Bader_charge_e": -0.13}, "host_atoms_well_off_their_sites": 2, "over_the_lowest_form_eV": {"r²SCAN": 0.63}}, {"form": "F", "W_atom_farthest_off_a_site": {"height_A": 1.22, "neighbours_A": {"W": [2.32, 2.44, 2.66, 2.67, 2.77, 2.78, 2.91]}, "next_atom_beyond_those_A": 3.02, "Voronoi_volume_A3": 15.8, "from_the_nearest_W_site_A": 1.42, "Bader_charge_e": -0.14}, "host_atoms_well_off_their_sites": 2, "over_the_lowest_form_eV": {"r²SCAN": 0.74}}, {"form": "G", "W_atom_farthest_off_a_site": {"height_A": 0.24, "neighbours_A": {"W": [2.41, 2.46, 2.54, 2.62, 2.63, 2.68, 2.72, 3.03, 3.04]}, "next_atom_beyond_those_A": 3.69, "Voronoi_volume_A3": 15.1, "from_the_nearest_W_site_A": 1.91, "Bader_charge_e": -0.35}, "host_atoms_well_off_their_sites": 1, "over_the_lowest_form_eV": {"r²SCAN": 1.1}}, {"form": "H", "W_atom_farthest_off_a_site": {"height_A": 0.11, "neighbours_A": {"W": [2.41, 2.45, 2.52, 2.62, 2.64, 2.68, 2.75, 3.01, 3.04]}, "next_atom_beyond_those_A": 3.68, "Voronoi_volume_A3": 15.2, "from_the_nearest_W_site_A": 1.96, "Bader_charge_e": -0.34}, "host_atoms_well_off_their_sites": 3, "over_the_lowest_form_eV": {"r²SCAN": 1.15}}], "formation_energy_eV": {"r²SCAN": 1.58, "PBEsol": 1.56, "RPBE": 1.49}, "main_hops": [{"hop": 1, "between_forms": ["A", "D"], "atoms_that_move_A": [["W", 1.36], ["W", 1.11], ["W", 1.1]], "W_at_the_top": {"height_A": 1.29, "neighbours_A": {"W": [2.49, 2.54, 2.77, 2.77, 2.87, 2.99, 2.99, 3.09, 3.09]}, "next_atom_beyond_those_A": 3.29, "Voronoi_volume_A3": 17.5, "Bader_charge_e": -0.11}, "top_over_its_two_ends_eV": {"r²SCAN": [0.98, 0.42]}, "top_over_the_lowest_form_eV": {"r²SCAN": 0.98}}, {"hop": 2, "between_forms": ["C", "C"], "atoms_that_move_A": [["W", 1.99], ["W", 1.36], ["W", 1.36]], "W_at_the_top": {"height_A": 0.07, "neighbours_A": {"W": [2.44, 2.44, 2.58, 2.6, 2.67, 2.68, 2.68, 3.05, 3.07]}, "next_atom_beyond_those_A": 3.82, "Voronoi_volume_A3": 15.1, "Bader_charge_e": -0.41}, "top_over_its_two_ends_eV": {"r²SCAN": [0.9, 0.9]}, "top_over_the_lowest_form_eV": {"r²SCAN": 1.06}}, {"hop": 3, "between_forms": ["D", "C"], "atoms_that_move_A": [["W", 1.83], ["W", 1.68]], "W_at_the_top": {"height_A": 0.88, "neighbours_A": {"W": [2.35, 2.4, 2.64, 2.7, 2.72, 2.89]}, "next_atom_beyond_those_A": 3.1, "Voronoi_volume_A3": 16.5, "Bader_charge_e": -0.04}, "top_over_its_two_ends_eV": {"r²SCAN": [0.51, 0.91]}, "top_over_the_lowest_form_eV": {"r²SCAN": 1.07}}, {"hop": 4, "between_forms": ["C", "A"], "atoms_that_move_A": [["W", 1.43], ["W", 1.26], ["W", 1.26], ["W", 1.23]], "W_at_the_top": {"height_A": 1.58, "neighbours_A": {"W": [2.42, 2.49, 2.66, 2.79, 2.79, 2.86, 2.87, 2.93, 2.93]}, "next_atom_beyond_those_A": 3.27, "Voronoi_volume_A3": 16.1, "Bader_charge_e": -0.16}, "top_over_its_two_ends_eV": {"r²SCAN": [1.39, 1.55]}, "top_over_the_lowest_form_eV": {"r²SCAN": 1.55}}], "lowest_route_along_[1-10]": {"hops_in_a_repeat": 1, "repeat_A": {"[1-10]": 4.48, "[33-2]": 0.0}, "highest_hop": 2, "migration_barrier_eV": {"r²SCAN": 1.06, "PBEsol": 1.01, "RPBE": 0.94}}, "lowest_route_along_[33-2]": {"hops_in_a_repeat": 3, "repeat_A": {"[1-10]": 2.24, "[33-2]": 7.43}, "highest_hop": 4, "migration_barrier_eV": {"r²SCAN": 1.55, "PBEsol": 1.51, "RPBE": 1.46}}}], "result": {"in the perfect crystal": {"carried_in_r²SCAN_by": "the W vacancy", "activation_energy_eV": {"r²SCAN": 5.49, "PBEsol": 5.15, "RPBE": 4.87}}, "along [1-10]": {"carried_in_r²SCAN_by": "the W interstitial", "activation_energy_eV": {"r²SCAN": 2.64, "PBEsol": 2.57, "RPBE": 2.43}}, "along [33-2]": {"carried_in_r²SCAN_by": "the W interstitial", "activation_energy_eV": {"r²SCAN": 3.13, "PBEsol": 3.07, "RPBE": 2.94}}, "easiest_direction_less_the_perfect_crystal_eV": {"r²SCAN": -2.85, "PBEsol": -2.58, "RPBE": -2.44}, "agreement": "The methods agree on the sign. In r²SCAN, PBEsol and RPBE the activation energy is lower along the boundary. They span 0.41 eV, or 14% of the largest.", "log10_rates": {"about": "The common logarithm of (kT/h) exp(−E/kT), per second, with that activation energy as E. The prefactor is assumed, and entropies and correlation are left out, so it may be off by a few powers of ten.", "at_100_C": {"easiest direction": {"r²SCAN": -22.8, "PBEsol": -21.8, "RPBE": -19.9, "spread": 2.9}, "perfect crystal": {"r²SCAN": -61.3, "PBEsol": -56.7, "RPBE": -52.9, "spread": 8.4}}, "at_400_C": {"easiest direction": {"r²SCAN": -6.6, "PBEsol": -6.1, "RPBE": -5.0, "spread": 1.6}, "perfect crystal": {"r²SCAN": -28.0, "PBEsol": -25.4, "RPBE": -23.3, "spread": 4.7}}}}, "structures": {"of": "the W interstitial, at the boundary, relaxed in r²SCAN", "cell_A": [[6.7224, 7.4319, 0.0], [-6.7224, 7.4319, 0.0], [0.0, 0.0, 27.399]], "boundary_at_z_A": 13.7, "symbols": "W W W W W W W W W W W W W W W W W W W W W W W W W W W W W W W W W W W W W W W W W W W W W W W W W W W W W W W W W W W W W W W W W W W W W W W W W W W W W W W W W W W W W W W W W W W W W W W W W W W W W W W W W W W W W W W W W W W W W W W W W W W W W W W W W W W W W W W W W W W W W W W W W W W W W W W W W W W W W W W W W W W W W W W W W", "lowest_form_A": [[3.36, 1.73, 0.2], [1.12, 6.44, 1.22], [1.12, 3.72, 1.44], [1.12, 3.67, 25.86], [1.12, 6.42, 26.01], [-1.12, 7.18, 27.31], [-1.12, 4.41, 27.35], [1.12, 9.16, 0.2], [-1.12, 13.87, 1.22], [-1.12, 11.15, 1.44], [-1.12, 11.1, 25.86], [-1.12, 13.86, 26.01], [-3.36, 14.61, 27.31], [-3.36, 11.84, 27.35], [5.6, 9.16, 0.2], [3.36, 13.87, 1.22], [3.36, 11.15, 1.44], [3.36, 11.1, 25.86], [3.36, 13.86, 26.01], [1.12, 14.61, 27.31], [1.12, 11.84, 27.35], [1.12, 1.1, 2.06], [-1.12, 5.74, 2.51], [3.36, 3.07, 2.86], [3.36, 0.4, 3.44], [1.12, 5.07, 3.91], [1.12, 2.41, 4.36], [-1.12, 7.13, 4.86], [-1.12, 4.42, 5.32], [3.36, 1.75, 5.78], [1.11, 6.46, 6.26], [1.11, 3.76, 6.75], [1.12, 1.08, 7.22], [-1.13, 5.77, 7.7], [3.36, 3.12, 8.19], [3.36, 0.45, 8.6], [1.1, 5.1, 9.14], [1.1, 2.48, 9.62], [-1.13, 7.15, 10.0], [-1.27, 4.41, 10.85], [3.36, 1.85, 11.01], [0.95, 6.35, 11.42], [1.09, 3.77, 12.17], [1.14, 1.06, 12.29], [3.36, 0.24, 13.58], [3.36, 2.95, 13.7], [-0.98, 5.73, 14.08], [1.11, 0.98, 14.93], [1.13, 3.68, 15.21], [1.13, 6.36, 15.78], [3.36, 1.66, 16.26], [-1.1, 4.36, 16.65], [-1.12, 7.04, 17.18], [1.13, 2.34, 17.67], [1.12, 5.02, 18.12], [3.36, 0.3, 18.61], [3.36, 3.01, 19.08], [-1.12, 5.7, 19.55], [1.12, 0.98, 20.02], [1.12, 3.68, 20.51], [1.12, 6.38, 20.99], [3.36, 1.67, 21.46], [-1.12, 4.35, 21.94], [-1.12, 7.05, 22.39], [1.12, 2.34, 22.89], [1.12, 4.99, 23.36], [3.36, 0.33, 23.79], [3.36, 3.0, 24.44], [-1.12, 5.68, 24.75], [1.12, 1.06, 25.16], [-1.12, 8.54, 2.06], [-3.36, 13.17, 2.51], [1.12, 10.5, 2.86], [1.12, 7.82, 3.44], [-1.12, 12.5, 3.91], [-1.12, 9.85, 4.36], [-3.36, 14.56, 4.85], [-3.36, 11.85, 5.31], [1.12, 9.18, 5.79], [-1.11, 13.9, 6.26], [-1.11, 11.19, 6.75], [-1.12, 8.51, 7.22], [-3.36, 13.2, 7.67], [1.12, 10.53, 8.2], [1.09, 7.82, 8.61], [-1.1, 12.54, 9.14], [-1.1, 9.91, 9.62], [-3.36, 14.55, 9.86], [-3.36, 11.93, 10.69], [1.14, 9.16, 11.02], [-0.95, 13.78, 11.42], [-1.09, 11.2, 12.17], [-1.14, 8.5, 12.29], [1.14, 7.8, 13.58], [1.05, 10.49, 13.76], [-3.36, 13.02, 14.3], [-1.11, 8.41, 14.93], [-1.13, 11.12, 15.21], [-1.13, 13.79, 15.78], [1.13, 9.11, 16.27], [-3.36, 11.76, 16.67], [-3.36, 14.47, 17.2], [-1.12, 9.78, 17.67], [-1.12, 12.46, 18.12], [1.12, 7.74, 18.62], [1.12, 10.44, 19.08], [-3.36, 13.13, 19.55], [-1.12, 8.41, 20.02], [-1.12, 11.11, 20.51], [-1.12, 13.81, 20.99], [1.12, 9.1, 21.46], [-3.36, 11.78, 21.94], [-3.36, 14.48, 22.39], [-1.12, 9.77, 22.89], [-1.12, 12.42, 23.36], [1.12, 7.76, 23.79], [1.12, 10.43, 24.44], [-3.36, 13.11, 24.75], [-1.12, 8.5, 25.16], [3.36, 8.54, 2.06], [1.12, 13.17, 2.51], [5.6, 10.5, 2.86], [5.6, 7.82, 3.44], [3.36, 12.5, 3.91], [3.36, 9.85, 4.35], [1.12, 14.56, 4.86], [1.12, 11.85, 5.32], [5.6, 9.18, 5.79], [3.36, 13.9, 6.26], [3.36, 11.18, 6.75], [3.36, 8.51, 7.19], [1.13, 13.2, 7.7], [5.6, 10.53, 8.2], [5.63, 7.82, 8.61], [3.36, 12.53, 9.1], [3.36, 9.86, 9.59], [1.13, 14.58, 10.0], [1.27, 11.84, 10.84], [5.58, 9.16, 11.01], [3.36, 12.31, 13.08], [3.36, 9.78, 12.46], [3.36, 7.18, 12.33], [5.58, 7.8, 13.58], [5.68, 10.49, 13.76], [0.98, 13.17, 14.08], [3.36, 8.46, 14.93], [3.36, 11.1, 15.32], [3.36, 13.76, 15.81], [5.6, 9.11, 16.27], [1.1, 11.8, 16.65], [1.12, 14.47, 17.18], [3.36, 9.78, 17.68], [3.36, 12.46, 18.13], [5.6, 7.74, 18.62], [5.6, 10.45, 19.08], [1.12, 13.13, 19.55], [3.36, 8.41, 20.03], [3.36, 11.12, 20.51], [3.36, 13.81, 20.99], [5.6, 9.1, 21.46], [1.12, 11.78, 21.94], [1.12, 14.48, 22.39], [3.36, 9.77, 22.89], [3.36, 12.42, 23.36], [5.6, 7.76, 23.79], [5.6, 10.44, 24.44], [1.12, 13.11, 24.75], [3.36, 8.5, 25.16], [3.36, -0.88, 11.25]], "top_of_the_easiest_route_A": [[3.36, 1.73, 0.2], [1.12, 6.44, 1.22], [1.12, 3.72, 1.44], [1.12, 3.67, 25.86], [1.12, 6.42, 26.01], [-1.12, 7.18, 27.31], [-1.12, 4.41, 27.35], [1.12, 9.16, 0.2], [-1.12, 13.87, 1.22], [-1.12, 11.15, 1.44], [-1.12, 11.1, 25.86], [-1.12, 13.86, 26.01], [-3.36, 14.61, 27.31], [-3.36, 11.84, 27.35], [5.6, 9.16, 0.2], [3.36, 13.87, 1.22], [3.36, 11.15, 1.44], [3.36, 11.1, 25.86], [3.36, 13.86, 26.01], [1.12, 14.61, 27.31], [1.12, 11.84, 27.35], [1.12, 1.1, 2.06], [-1.12, 5.73, 2.51], [3.36, 3.06, 2.86], [3.36, 0.38, 3.44], [1.12, 5.06, 3.91], [1.12, 2.4, 4.36], [-1.12, 7.11, 4.85], [-1.12, 4.41, 5.32], [3.36, 1.73, 5.78], [1.12, 6.44, 6.26], [1.12, 3.75, 6.75], [1.11, 1.05, 7.23], [-1.12, 5.76, 7.71], [3.35, 3.08, 8.17], [3.35, 0.38, 8.63], [1.12, 5.1, 9.15], [1.11, 2.44, 9.6], [-1.12, 7.1, 10.03], [-1.12, 4.45, 10.7], [3.34, 1.74, 10.98], [1.13, 6.4, 11.44], [1.14, 3.81, 12.13], [1.11, 1.09, 12.3], [1.5, -1.66, 13.66], [3.38, 3.07, 13.63], [-1.12, 5.75, 13.99], [1.12, 1.06, 14.95], [1.16, 3.77, 15.14], [1.14, 6.38, 15.79], [3.35, 1.7, 16.27], [-1.12, 4.4, 16.58], [-1.12, 7.06, 17.2], [1.12, 2.4, 17.67], [1.12, 5.06, 18.1], [3.36, 0.33, 18.62], [3.36, 3.04, 19.08], [-1.12, 5.71, 19.54], [1.12, 1.0, 20.02], [1.12, 3.71, 20.5], [1.12, 6.4, 20.99], [3.36, 1.68, 21.47], [-1.12, 4.36, 21.94], [-1.12, 7.06, 22.39], [1.12, 2.35, 22.89], [1.12, 5.0, 23.35], [3.36, 0.34, 23.79], [3.36, 3.01, 24.44], [-1.12, 5.68, 24.75], [1.12, 1.07, 25.16], [-1.12, 8.53, 2.06], [-3.36, 13.16, 2.51], [1.12, 10.49, 2.86], [1.12, 7.82, 3.44], [-1.12, 12.49, 3.91], [-1.12, 9.83, 4.35], [-3.36, 14.55, 4.86], [-3.36, 11.84, 5.32], [1.12, 9.16, 5.78], [-1.12, 13.88, 6.26], [-1.12, 11.17, 6.74], [-1.12, 8.47, 7.21], [-3.36, 13.2, 7.7], [1.13, 10.51, 8.17], [1.13, 7.81, 8.63], [-1.12, 12.52, 9.11], [-1.12, 9.81, 9.52], [-3.36, 14.55, 10.05], [-3.38, 11.85, 10.62], [1.14, 9.17, 10.99], [-1.12, 13.9, 11.37], [-1.12, 10.99, 11.81], [-1.12, 8.39, 12.28], [1.14, 7.79, 13.61], [1.1, 10.5, 13.64], [-3.71, 13.2, 13.63], [-1.12, 8.39, 14.94], [-1.12, 10.98, 15.45], [-1.11, 13.88, 15.88], [1.14, 9.13, 16.27], [-3.37, 11.82, 16.64], [-3.36, 14.51, 17.2], [-1.12, 9.77, 17.72], [-1.12, 12.48, 18.14], [1.13, 7.76, 18.62], [1.13, 10.47, 19.08], [-3.36, 13.16, 19.55], [-1.12, 8.42, 20.04], [-1.12, 11.13, 20.52], [-1.12, 13.84, 20.99], [1.13, 9.12, 21.47], [-3.36, 11.79, 21.94], [-3.36, 14.5, 22.39], [-1.12, 9.78, 22.9], [-1.12, 12.44, 23.36], [1.12, 7.77, 23.79], [1.12, 10.44, 24.44], [-3.36, 13.12, 24.75], [-1.12, 8.5, 25.16], [3.36, 8.53, 2.06], [1.12, 13.16, 2.51], [5.6, 10.49, 2.86], [5.6, 7.82, 3.44], [3.36, 12.49, 3.91], [3.36, 9.83, 4.36], [1.12, 14.55, 4.86], [1.12, 11.84, 5.32], [5.6, 9.16, 5.79], [3.36, 13.88, 6.26], [3.36, 11.18, 6.75], [3.36, 8.48, 7.23], [1.12, 13.2, 7.7], [5.6, 10.52, 8.18], [5.6, 7.82, 8.63], [3.36, 12.53, 9.15], [3.37, 9.88, 9.6], [1.12, 14.55, 10.05], [1.13, 11.85, 10.62], [5.6, 9.24, 10.99], [3.35, 13.84, 11.44], [3.34, 11.24, 12.13], [3.37, 8.52, 12.3], [5.6, 7.86, 13.62], [5.6, 10.51, 13.65], [-1.1, 12.61, 13.63], [3.37, 8.49, 14.95], [3.34, 11.19, 15.15], [3.35, 13.81, 15.79], [5.61, 9.2, 16.26], [1.13, 11.82, 16.64], [1.13, 14.51, 17.2], [3.37, 9.83, 17.67], [3.37, 12.49, 18.1], [5.61, 7.78, 18.63], [5.61, 10.48, 19.07], [1.12, 13.15, 19.55], [3.37, 8.43, 20.02], [3.36, 11.14, 20.5], [3.36, 13.83, 20.99], [5.6, 9.12, 21.46], [1.12, 11.79, 21.94], [1.12, 14.5, 22.39], [3.36, 9.79, 22.89], [3.36, 12.44, 23.35], [5.6, 7.77, 23.79], [5.6, 10.44, 24.44], [1.12, 13.12, 24.75], [3.36, 8.5, 25.16], [3.35, 0.37, 13.61]]}, "run_times": ["search for forms and paths on the learned potential PET-MAD, 3 runs (129 to 169 atoms): 28 to 3,191 s each on 16 vCPUs (AMD EPYC).", "r²SCAN relaxations of forms, paths and saddles in the DFT code, 42 runs (127 to 169 atoms): 57 to 6,472 s each on 8 vCPUs (AMD EPYC, Intel Xeon).", "search for forms and paths on the learned potential PET-MAD, 24 runs (127 to 169 atoms): 2 to 5,157 s each on 8 vCPUs (AMD EPYC, AMD EPYC 9755, Intel Xeon).", "r²SCAN single point, with a search for lower electronic states, in the DFT code, 28 runs (129 to 169 atoms): 32 to 67 s each on one H100.", "PBEsol stresses of the perfect crystal, for its lattice, in the DFT code (1 atoms): 4 s on 16 vCPUs (AMD EPYC).", "PBEsol single point, with a search for lower electronic states, in the DFT code, 9 runs (129 to 169 atoms): 17 to 43 s each on one H100.", "RPBE stresses of the perfect crystal, for its lattice, in the DFT code (1 atoms): 5 s on 16 vCPUs (AMD EPYC).", "RPBE single point, with a search for lower electronic states, in the DFT code, 10 runs (127 to 169 atoms): 14 to 27 s each on one H100.", "r²SCAN single point, with a search for lower electronic states, in the DFT code, 2 runs (128 to 168 atoms): 241 to 2,130 s each on 16 vCPUs (AMD EPYC, Intel Xeon).", "PBEsol single point, with a search for lower electronic states, in the DFT code, 2 runs (128 to 168 atoms): 88 to 1,553 s each on 16 vCPUs (AMD EPYC, Intel Xeon).", "RPBE single point, with a search for lower electronic states, in the DFT code, 2 runs (128 to 168 atoms): 81 to 571 s each on 16 vCPUs (AMD EPYC, Intel Xeon).", "r²SCAN single point, with a search for lower electronic states, in the DFT code, 4 runs (127 to 129 atoms): 28 to 35 s each on one H200.", "PBEsol single point, with a search for lower electronic states, in the DFT code, 3 runs (127 to 129 atoms): 13 to 17 s each on one H200.", "r²SCAN relaxations of forms, paths and saddles in the DFT code, 8 runs (129 atoms): 10 to 138 s each on one H100.", "force constants on the learned potential PET-MAD, from which DFT's optimiser starts, 3 runs (129 atoms): 36 to 66 s each on 8 vCPUs (AMD EPYC 9755).", "RPBE single point, with a search for lower electronic states, in the DFT code, 2 runs (129 atoms): 13 to 16 s each on one H200."]}